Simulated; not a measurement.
{"formula": "Zr6AsS2", "space_group": "Pnnm", "property": "plasma frequency and Fermi velocity", "method": {"name": "r²SCAN", "program": "The DFT code and BoltzTraP2 26.3.1", "known_error": "In our tests on 28 metals, its plasma frequencies missed the measured ones by 13% in the median and were mostly too high, most of all in the magnets Fe and FeSn, at 1.7 and 2.6 times the measured."}, "notes": ["BoltzTraP2 interpolated the bands from 1020 irreducible k-points. The sums over the Fermi surface are at 300 K, without spin–orbit coupling. The plasma frequency is Drude's, unscreened. All electrons are taken to have one mean free path λ, which isn't calculated. Correlations that make electrons heavier are left out."], "structure": {"cell": {"a": 12.5, "b": 15.264, "c": 3.627}, "sites": [["Zr", "4g", 0.0288, 0.1107, 0], ["Zr", "4g", 0.0842, 0.5798, 0], ["Zr", "4g", 0.3095, 0.7117, 0], ["Zr", "4g", 0.3458, 0.4764, 0], ["Zr", "4g", 0.3776, 0.9183, 0], ["Zr", "4g", 0.4152, 0.2474, 0], ["As", "4g", 0.2548, 0.0878, 0], ["S", "4g", 0.0659, 0.2914, 0], ["S", "4g", 0.1839, 0.8495, 0]], "relaxed_in": "r²SCAN", "starting_structure": "a guess, made by putting other elements into another crystal's structure, and relaxing or resizing it with learned potentials"}, "values": {"plasma_frequency_eV": 2.04, "rms_fermi_velocity_1e5_m_per_s": 2.19, "resistivity_times_mean_free_path_1e-16_ohm_m2": 28.3, "lowest_plasma_frequency_eV": 1.63, "highest_plasma_frequency_eV": 2.55, "resistivity_times_mean_free_path_along_best_axis_1e-16_ohm_m2": 19.1, "resistivity_times_mean_free_path_along_worst_axis_1e-16_ohm_m2": 38.5}, "ground_state": {"method": "r²SCAN", "program": "dft", "energy_above_hull_meV_per_atom": 0, "magnetic_order": "none"}, "notes_on_the_results": {"notes": ["The plasma frequency is 2.55 eV along c, 1.81 along b and 1.63 along a, with a root mean square of 2.04. On their own k-mesh, these sums have 0.64 states per eV and atom at the Fermi level.", "The resistivity times λ is 19.1 × 10⁻¹⁶ Ω m² along c, 36.2 along b and 38.5 along a, with a harmonic mean of 28.3."]}, "run_times": {"this_property": ["r²SCAN single point with band energies, 10 runs (36 atoms, 64 k-points): from 31 s (bands at 32 k-points) to 4.0 min (bands at 320 k-points) on 16 vCPUs (Intel Xeon), summing to 27 min.", "BoltzTraP2, band interpolation and Boltzmann transport, 5 runs (36 atoms): from 3 s (20 bands, 32 irreducible k-points) to 9 s (21 bands, 1,020 irreducible k-points) on 4 vCPUs (Intel Xeon), summing to 28 s.", "Together these used 7.1 vCPU-hours."]}}